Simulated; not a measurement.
{"material": "Pm-3m SrTiO₃(110) on P6₃/mmc AgAlO₂(10-10)", "family": "junctions of semiconductors and insulators", "design": {"substrate": "AgAlO2", "film": "SrTiO3", "fit": 1}, "method": "One abrupt interface between two stoichiometric slabs in vacuum, at 0 K, with the film strained to the substrate. Indices are on the axes of each space group's standard setting. Each crystal was relaxed beforehand in r²SCAN+rVV10 in VASP. The learned potential PET-MAD ranked its faces and endings, and with D3 chose the arrangement, and but for magnetic metals and some other magnets set the film's thinning and inner displacements and each slab's far face, which DFT holds as they are. r²SCAN+rVV10 in our DFT code (PAW, 480 eV, dipole correction) relaxed up to 6 Å on each side of the interface, and the same atoms of each slab alone, for up to three pairs of endings. The values are those of the pair with the highest work of separation less the cost of its two cuts, which is the potential's less what the bare slabs gain in DFT. Band edges are those of the unstrained bulk crystals in HSE06, plus any spin–orbit shift from r²SCAN in VASP, lined up by the atoms' potentials in each slab's middle, and followed to the interface along any field there.", "check_against_measurements": {"summary": "The valence offsets were compared with published measurements on 103 pairs, whatever face was measured, and the conduction offsets on 40, many of them derived from measured gaps. They were 0.91 and 0.93 eV off (root mean square). Half of the valence offsets were within 0.38 eV, but 19 missed by over 1 eV, and the worst by 3.9 eV. Sorted afterwards, those with a face that is said to be made neutral by a partly filled plane, or with a warning of a field, did no better than predicting no change, and those with a gap of over 6 eV were about 1.2 eV off. The work and the dipole are unchecked. About a fifth of the library was added after this comparison: most of its magnets, ordered alloys and semimetals, every crystal of over 24 atoms, and those with Pr, Nd or a noble gas.", "properties": {"valence offset": {"bar": "missed, with a mean error in a change of 0.92 eV, against a bar of 0.35 and 1.76 for predicting no change", "least_change_taken_as_resolved": "0.95 eV"}, "conduction offset": {"bar": "missed, with a mean error in a change of 0.70 eV, against a bar of 0.35 and 1.42 for predicting no change", "least_change_taken_as_resolved": "0.95 eV"}}}, "warnings": ["Nothing tests how far the two crystals would react in time, or whether this interface could be grown. Other faces, endings or oxygen contents can give very different values."], "caution": "Some of these results are doubtful; see the notes after them.", "substrate": {"formula": "AgAlO2", "space_group": "P6_3/mmc", "lattice_lengths_A": [2.869, 2.869, 12.224], "face": "(10-10)", "cells_in_the_ending": 1, "outer_planes_before_relaxing": "AgO₂, Al₂ at 0.8 Å, AgO₂ at 1.7 Å, AgO₂ at 2.5 Å", "on_the_relaxed_bare_face": "each element's outermost atom lies at a depth of 0.0 Å for Ag, 0.2 Å for O and 1.0 Å for Al", "hse06_gap_eV": 2.88, "r2scan_rvv10_gap_without_spin_orbit_coupling_eV": 1.92, "spin_orbit_coupling_included": true, "bare_ionisation_energy_eV": 6.54, "bare_electron_affinity_eV": 3.66}, "film": {"formula": "SrTiO3", "space_group": "Pm-3m", "lattice_lengths_A": [3.902, 3.902, 3.902], "face": "(110)", "cells_in_the_ending": 1, "outer_planes_before_relaxing": "O, SrTiO at 1.4 Å, O₂ at 2.8 Å (the cut goes through a plane of O₂, and leaves it partly filled, with O)", "on_the_relaxed_bare_face": "each element's outermost atom lies at a depth of 0.0 Å for O, 1.0 Å for Sr and 1.1 Å for Ti", "note": "The lattice lengths are the unstrained crystal's, and the bare levels the strained film's.", "hse06_gap_eV": 3.34, "r2scan_rvv10_gap_without_spin_orbit_coupling_eV": 2.27, "spin_orbit_coupling_included": true, "bare_ionisation_energy_eV": 6.96, "bare_electron_affinity_eV": 3.62}, "fit": "3 cells of SrTiO₃(110) on 2 of AgAlO₂(10-10), with [1-10] along [1-210], in 70.1 Å² and 233 atoms; the film is strained by +4.4% and +4.0% in the plane and −2.3% along its normal", "values": {"valence_offset_eV": -1.72, "conduction_offset_eV": -1.26, "work_of_separation_J_per_m2": 0.85, "shortest_distance_across_A": 1.97, "interface_dipole_eV": -1.3, "alignment": "staggered (type II), with the lower conduction edge in SrTiO₃ and the higher valence edge in AgAlO₂"}, "standard_errors": {}, "definitions": {"valence_offset_eV": "The film's valence edge less the substrate's.", "conduction_offset_eV": "The film's conduction edge less the substrate's.", "work_of_separation_J_per_m2": "The energy to part the interface into two relaxed slabs, with the film still strained.", "shortest_distance_across_A": "The shortest distance between an atom of the substrate and one of the film.", "interface_dipole_eV": "How far joining raises the film's levels against the substrate's, from where a common vacuum level puts them."}, "search": ["the learned potential PET-MAD, with D3's dispersion, relaxed 32 placings, and has a work of separation of 0.93 J/m² for this one", "AgAlO₂ ends, before relaxing and in one cell of its face, in AgO₂, Al₂ at 0.8 Å, AgO₂ at 1.7 Å, AgO₂ at 2.5 Å", "SrTiO₃ ends, before relaxing and in one cell of its face, in O, SrTiO at 1.4 Å, O₂ at 2.8 Å (the cut goes through a plane of O₂, and leaves it partly filled, with O)"], "other_endings": [], "bonding": "shortest distance across 1.97 Å (O–Al, the film's atom first); contacts within 1.17 times their covalent radii and 0.7 Å of both atoms' shortest: O–Al 2.9 per nm² at 1.97–1.98 Å, O–Ag 1.4 per nm² at 2.27 Å, Sr–O 2.9 per nm² at 2.40–2.42 Å, Ti–Ag 1.4 per nm² at 2.86 Å, Sr–Ag 1.4 per nm² at 3.90 Å", "structure": {"cell_A": [[5.738, 0.0, 0.0], [0.0, 12.224, 0.0], [0.0, 0.0, 51.84]], "symbols": "Ag O O Al Al Ag O O Ag O O Al Al Ag O O Ag O O Al Al Ag O O Ag O O Al Al Ag O O Ag O O Al Al Ag O O Ag O O Al Al Ag O O Ag O O Al Al Ag O O Ag O O Al Al Ag O O Ag O O Al Al Ag O O Ag O O Al Al Ag O O Ag O O Al Al Ag O O Ag O O Al Al Ag O O Ag O O Al Al Ag O O Ag O O Al Al Ag O O Ag O O Al Al Ag O O Ag O O Al Al Ag O O O Sr Ti O O O Sr Ti O O O Sr Ti O O O Sr Ti O O O Sr Ti O O O Sr Ti O O O Sr Ti O O O Sr Ti O O O Sr Ti O O O Sr Ti O O O Sr Ti O O O Sr Ti O O O Sr Ti O O O Sr Ti O O O Sr Ti O O O Sr Ti O O O Sr Ti O O O Sr Ti O O O Sr Ti O O O Sr Ti O O O Sr Ti O O", "substrate_atoms": 128, "positions_from_the_learned_potential_A": [[0.0, 3.05, 6.51], [5.74, 0.95, 6.69], [5.74, 5.16, 6.69], [1.43, 0.21, 7.52], [1.43, 5.9, 7.52], [2.87, 9.17, 8.23], [2.87, 11.29, 8.23], [2.87, 7.04, 8.23], [1.43, 3.05, 9.1], [1.43, 0.96, 9.21], [1.43, 5.15, 9.21], [5.74, 12.2, 9.98], [5.74, 6.13, 9.98], [1.44, 9.17, 10.76], [1.43, 11.25, 10.79], [1.43, 7.08, 10.79], [0.0, 3.06, 11.61], [0.0, 0.94, 11.63], [5.74, 5.17, 11.63], [1.43, 0.0, 12.45], [1.43, 6.11, 12.45], [2.87, 9.17, 13.28], [2.87, 11.27, 13.28], [2.87, 7.07, 13.28], [1.43, 3.06, 14.11], [1.43, 0.95, 14.11], [1.43, 5.16, 14.11], [0.0, 0.0, 14.94], [0.0, 6.11, 14.94], [1.43, 9.17, 15.77], [1.43, 11.27, 15.77], [1.43, 7.07, 15.77], [0.0, 3.06, 16.6], [0.0, 0.95, 16.6], [0.0, 5.16, 16.6], [1.43, 0.0, 17.42], [1.43, 6.11, 17.42], [2.87, 9.17, 18.25], [2.87, 11.27, 18.25], [2.87, 7.07, 18.25], [1.43, 3.06, 19.08], [1.43, 0.95, 19.08], [1.43, 5.16, 19.08], [0.0, 0.0, 19.91], [0.0, 6.11, 19.91], [1.45, 9.17, 20.7], [1.44, 11.28, 20.73], [1.44, 7.06, 20.72], [0.01, 3.06, 21.6], [5.74, 0.96, 21.57], [0.0, 5.15, 21.56], [1.45, 0.02, 22.4], [1.46, 6.1, 22.39], [2.86, 9.17, 23.17], [2.87, 11.29, 23.23], [2.87, 7.05, 23.22], [1.43, 3.06, 24.17], [1.42, 0.96, 24.11], [1.42, 5.15, 24.1], [5.74, 12.05, 24.76], [0.01, 6.28, 24.74], [1.42, 9.18, 25.63], [1.35, 11.3, 25.68], [1.37, 7.06, 25.64], [2.87, 3.05, 6.51], [2.87, 0.95, 6.69], [2.87, 5.16, 6.69], [4.3, 0.21, 7.52], [4.3, 5.9, 7.52], [0.0, 9.17, 8.23], [5.74, 11.29, 8.23], [5.74, 7.04, 8.23], [4.3, 3.05, 9.1], [4.3, 0.96, 9.21], [4.3, 5.15, 9.21], [2.87, 12.2, 9.98], [2.87, 6.13, 9.98], [4.3, 9.17, 10.76], [4.3, 11.25, 10.79], [4.3, 7.08, 10.79], [2.87, 3.06, 11.61], [2.87, 0.94, 11.63], [2.87, 5.17, 11.63], [4.3, 0.0, 12.45], [4.3, 6.11, 12.45], [5.74, 9.17, 13.28], [5.74, 11.27, 13.28], [5.74, 7.07, 13.28], [4.3, 3.06, 14.11], [4.3, 0.95, 14.11], [4.3, 5.16, 14.11], [2.87, 0.0, 14.94], [2.87, 6.11, 14.94], [4.3, 9.17, 15.77], [4.3, 11.27, 15.77], [4.3, 7.07, 15.77], [2.87, 3.06, 16.6], [2.87, 0.95, 16.6], [2.87, 5.16, 16.6], [4.3, 0.0, 17.42], [4.3, 6.11, 17.42], [5.74, 9.17, 18.25], [5.74, 11.27, 18.25], [5.74, 7.07, 18.25], [4.3, 3.06, 19.08], [4.3, 0.95, 19.08], [4.3, 5.16, 19.08], [2.87, 0.0, 19.91], [2.87, 6.11, 19.91], [4.3, 9.17, 20.71], [4.3, 11.27, 20.73], [4.3, 7.06, 20.72], [2.87, 3.06, 21.61], [2.87, 0.96, 21.57], [2.87, 5.15, 21.56], [4.28, 0.02, 22.4], [4.28, 6.09, 22.39], [0.03, 9.17, 23.11], [5.74, 11.26, 23.12], [5.74, 7.08, 23.11], [4.32, 3.06, 24.13], [4.32, 0.96, 24.12], [4.33, 5.15, 24.09], [2.85, 0.02, 25.07], [2.86, 6.09, 25.05], [4.39, 9.15, 25.45], [4.36, 11.29, 25.66], [4.37, 7.01, 25.66], [3.52, 9.05, 45.33], [4.8, 6.99, 44.3], [2.15, 8.99, 44.28], [1.74, 7.07, 44.31], [0.14, 9.08, 43.14], [3.1, 9.06, 42.75], [1.95, 6.98, 41.56], [4.82, 8.95, 41.61], [4.74, 7.08, 41.6], [3.33, 9.07, 40.25], [0.46, 9.07, 40.25], [4.76, 7.03, 38.9], [1.89, 9.07, 38.9], [1.89, 7.03, 38.9], [0.46, 9.07, 37.56], [3.33, 9.07, 37.56], [1.89, 7.03, 36.21], [4.76, 9.07, 36.21], [4.76, 7.03, 36.21], [3.33, 9.07, 34.86], [0.46, 9.07, 34.86], [4.76, 7.03, 33.51], [1.89, 9.07, 33.51], [1.89, 7.03, 33.51], [0.53, 9.09, 32.04], [3.44, 9.12, 32.33], [1.95, 6.9, 30.95], [4.74, 8.93, 30.83], [4.68, 7.08, 30.85], [2.93, 9.03, 29.92], [5.69, 9.11, 29.19], [4.54, 7.02, 28.06], [1.86, 8.89, 28.47], [1.7, 7.04, 28.49], [3.19, 9.09, 27.35], [3.52, 0.9, 45.33], [4.8, 11.07, 44.3], [2.15, 0.84, 44.28], [1.74, 11.14, 44.31], [0.14, 0.94, 43.14], [3.1, 0.91, 42.75], [1.95, 11.06, 41.56], [4.82, 0.8, 41.61], [4.74, 11.15, 41.6], [3.33, 0.92, 40.25], [0.46, 0.92, 40.25], [4.76, 11.1, 38.9], [1.89, 0.92, 38.9], [1.89, 11.1, 38.9], [0.46, 0.92, 37.56], [3.33, 0.92, 37.56], [1.89, 11.1, 36.21], [4.76, 0.92, 36.21], [4.76, 11.1, 36.21], [3.33, 0.92, 34.86], [0.46, 0.92, 34.86], [4.76, 11.1, 33.51], [1.89, 0.92, 33.51], [1.89, 11.1, 33.51], [0.48, 0.94, 32.02], [3.31, 0.96, 32.17], [1.96, 11.11, 30.95], [4.77, 0.84, 30.75], [4.65, 11.23, 30.79], [3.11, 1.12, 29.52], [0.03, 0.98, 29.1], [4.55, 11.07, 28.08], [1.87, 0.79, 28.2], [1.79, 11.21, 28.48], [2.9, 1.04, 26.73], [3.52, 4.98, 45.33], [4.8, 2.92, 44.3], [2.15, 4.91, 44.28], [1.74, 2.99, 44.31], [0.14, 5.01, 43.14], [3.1, 4.98, 42.75], [1.95, 2.91, 41.56], [4.82, 4.87, 41.61], [4.74, 3.0, 41.6], [3.33, 4.99, 40.25], [0.46, 4.99, 40.25], [4.76, 2.96, 38.9], [1.89, 4.99, 38.9], [1.89, 2.96, 38.9], [0.46, 4.99, 37.56], [3.33, 4.99, 37.56], [1.89, 2.96, 36.21], [4.76, 4.99, 36.21], [4.76, 2.96, 36.21], [3.33, 4.99, 34.86], [0.46, 4.99, 34.86], [4.76, 2.96, 33.51], [1.89, 4.99, 33.51], [1.89, 2.96, 33.51], [0.48, 5.0, 32.04], [3.31, 4.99, 32.18], [1.9, 2.93, 30.86], [4.78, 4.87, 30.75], [4.75, 3.02, 30.8], [3.1, 4.89, 29.52], [0.01, 5.03, 29.14], [4.49, 2.9, 28.06], [1.85, 4.9, 28.17], [1.52, 3.08, 28.17], [2.88, 5.04, 26.69]], "relaxed_positions_A": [[0.0, 3.05, 6.51], [5.74, 0.95, 6.69], [5.74, 5.16, 6.69], [1.43, 0.21, 7.52], [1.43, 5.9, 7.52], [2.87, 9.17, 8.23], [2.87, 11.29, 8.23], [2.87, 7.04, 8.23], [1.43, 3.05, 9.1], [1.43, 0.96, 9.21], [1.43, 5.15, 9.21], [5.74, 12.2, 9.98], [5.74, 6.13, 9.98], [1.44, 9.17, 10.76], [1.43, 11.25, 10.79], [1.43, 7.08, 10.79], [0.0, 3.06, 11.61], [0.0, 0.94, 11.63], [5.74, 5.17, 11.63], [1.43, 0.0, 12.45], [1.43, 6.11, 12.45], [2.87, 9.17, 13.28], [2.87, 11.27, 13.28], [2.87, 7.07, 13.28], [1.43, 3.06, 14.11], [1.43, 0.95, 14.11], [1.43, 5.16, 14.11], [0.0, 0.0, 14.94], [0.0, 6.11, 14.94], [1.43, 9.17, 15.77], [1.43, 11.27, 15.77], [1.43, 7.07, 15.77], [0.0, 3.06, 16.6], [0.0, 0.95, 16.6], [0.0, 5.16, 16.6], [1.43, 0.0, 17.42], [1.43, 6.11, 17.42], [2.87, 9.17, 18.25], [2.87, 11.27, 18.25], [2.87, 7.07, 18.25], [1.43, 3.06, 19.08], [1.43, 0.95, 19.08], [1.43, 5.16, 19.08], [0.0, 0.0, 19.91], [0.0, 6.11, 19.91], [1.45, 9.17, 20.7], [1.44, 11.28, 20.74], [1.44, 7.06, 20.73], [0.0, 3.05, 21.6], [5.74, 0.96, 21.58], [0.01, 5.14, 21.57], [1.45, 0.02, 22.4], [1.46, 6.09, 22.4], [2.86, 9.16, 23.16], [2.87, 11.29, 23.25], [2.88, 7.04, 23.24], [1.43, 3.05, 24.19], [1.41, 0.96, 24.14], [1.42, 5.14, 24.13], [5.74, 12.04, 24.76], [0.02, 6.29, 24.75], [1.42, 9.18, 25.65], [1.36, 11.28, 25.68], [1.39, 7.07, 25.64], [2.87, 3.05, 6.51], [2.87, 0.95, 6.69], [2.87, 5.16, 6.69], [4.3, 0.21, 7.52], [4.3, 5.9, 7.52], [0.0, 9.17, 8.23], [5.74, 11.29, 8.23], [5.74, 7.04, 8.23], [4.3, 3.05, 9.1], [4.3, 0.96, 9.21], [4.3, 5.15, 9.21], [2.87, 12.2, 9.98], [2.87, 6.13, 9.98], [4.3, 9.17, 10.76], [4.3, 11.25, 10.79], [4.3, 7.08, 10.79], [2.87, 3.06, 11.61], [2.87, 0.94, 11.63], [2.87, 5.17, 11.63], [4.3, 0.0, 12.45], [4.3, 6.11, 12.45], [5.74, 9.17, 13.28], [5.74, 11.27, 13.28], [5.74, 7.07, 13.28], [4.3, 3.06, 14.11], [4.3, 0.95, 14.11], [4.3, 5.16, 14.11], [2.87, 0.0, 14.94], [2.87, 6.11, 14.94], [4.3, 9.17, 15.77], [4.3, 11.27, 15.77], [4.3, 7.07, 15.77], [2.87, 3.06, 16.6], [2.87, 0.95, 16.6], [2.87, 5.16, 16.6], [4.3, 0.0, 17.42], [4.3, 6.11, 17.42], [5.74, 9.17, 18.25], [5.74, 11.27, 18.25], [5.74, 7.07, 18.25], [4.3, 3.06, 19.08], [4.3, 0.95, 19.08], [4.3, 5.16, 19.08], [2.87, 0.0, 19.91], [2.87, 6.11, 19.91], [4.3, 9.17, 20.71], [4.3, 11.28, 20.74], [4.3, 7.06, 20.73], [2.87, 3.05, 21.61], [2.87, 0.96, 21.58], [2.87, 5.14, 21.57], [4.28, 0.02, 22.4], [4.29, 6.09, 22.4], [0.03, 9.17, 23.1], [5.73, 11.26, 23.13], [5.74, 7.07, 23.12], [4.32, 3.05, 24.15], [4.32, 0.96, 24.13], [4.33, 5.14, 24.11], [2.85, 0.01, 25.06], [2.87, 6.1, 25.04], [4.38, 9.15, 25.44], [4.36, 11.3, 25.68], [4.38, 7.0, 25.68], [3.5, 9.06, 45.34], [4.77, 7.0, 44.3], [2.12, 9.0, 44.28], [1.71, 7.08, 44.31], [0.12, 9.09, 43.15], [3.07, 9.07, 42.76], [1.92, 6.99, 41.57], [4.8, 8.96, 41.62], [4.72, 7.09, 41.6], [3.3, 9.08, 40.26], [0.43, 9.08, 40.26], [4.74, 7.04, 38.91], [1.87, 9.08, 38.91], [1.87, 7.04, 38.91], [0.43, 9.08, 37.56], [3.3, 9.08, 37.56], [1.87, 7.04, 36.21], [4.74, 9.08, 36.21], [4.74, 7.04, 36.21], [3.3, 9.08, 34.87], [0.43, 9.08, 34.87], [4.74, 7.04, 33.52], [1.87, 9.08, 33.52], [1.87, 7.04, 33.52], [0.5, 9.1, 32.07], [3.41, 9.13, 32.36], [1.91, 6.92, 30.95], [4.72, 8.94, 30.83], [4.67, 7.08, 30.87], [2.92, 9.04, 29.95], [5.68, 9.12, 29.23], [4.56, 7.03, 28.07], [1.88, 8.93, 28.46], [1.67, 7.07, 28.49], [3.26, 9.08, 27.41], [3.5, 0.91, 45.34], [4.77, 11.08, 44.3], [2.12, 0.85, 44.28], [1.71, 11.15, 44.31], [0.12, 0.95, 43.15], [3.07, 0.92, 42.76], [1.92, 11.07, 41.57], [4.8, 0.81, 41.62], [4.72, 11.16, 41.6], [3.3, 0.93, 40.26], [0.43, 0.93, 40.26], [4.74, 11.11, 38.91], [1.87, 0.93, 38.91], [1.87, 11.11, 38.91], [0.43, 0.93, 37.56], [3.3, 0.93, 37.56], [1.87, 11.11, 36.21], [4.74, 0.93, 36.21], [4.74, 11.11, 36.21], [3.3, 0.93, 34.87], [0.43, 0.93, 34.87], [4.74, 11.11, 33.52], [1.87, 0.93, 33.52], [1.87, 11.11, 33.52], [0.45, 0.95, 32.05], [3.28, 0.97, 32.19], [1.92, 11.12, 30.96], [4.74, 0.85, 30.76], [4.64, 11.24, 30.81], [3.1, 1.11, 29.54], [0.03, 0.99, 29.13], [4.58, 11.08, 28.08], [1.86, 0.79, 28.21], [1.77, 11.2, 28.49], [2.88, 1.04, 26.74], [3.5, 4.99, 45.34], [4.77, 2.93, 44.3], [2.12, 4.92, 44.28], [1.71, 3.0, 44.31], [0.12, 5.02, 43.15], [3.07, 4.99, 42.76], [1.92, 2.92, 41.57], [4.8, 4.88, 41.62], [4.72, 3.01, 41.6], [3.3, 5.0, 40.26], [0.43, 5.0, 40.26], [4.74, 2.97, 38.91], [1.87, 5.0, 38.91], [1.87, 2.97, 38.91], [0.43, 5.0, 37.56], [3.3, 5.0, 37.56], [1.87, 2.97, 36.21], [4.74, 5.0, 36.21], [4.74, 2.97, 36.21], [3.3, 5.0, 34.87], [0.43, 5.0, 34.87], [4.74, 2.97, 33.52], [1.87, 5.0, 33.52], [1.87, 2.97, 33.52], [0.45, 5.0, 32.06], [3.28, 5.01, 32.19], [1.86, 2.94, 30.86], [4.75, 4.88, 30.76], [4.72, 3.03, 30.83], [3.09, 4.93, 29.55], [0.0, 5.02, 29.16], [4.44, 2.92, 28.05], [1.85, 4.93, 28.19], [1.57, 3.09, 28.22], [2.89, 5.04, 26.72]], "largest_force_eV_per_A": 0.027}, "notes_on_the_results": {"warnings": ["In the slab of SrTiO₃, the elements' potentials have shifted from the bulk's by amounts that differ by 0.34 eV, and their mean places its edges.", "SrTiO₃'s bare levels, and so the dipole, are those of its partly filled plane, and may be far from a real surface's. So may the line-up, where the crystals hardly bond."]}, "run_times": ["structure search with the learned potential PET-MAD and D3 (233 atoms): 738 s on 16 vCPUs (AMD EPYC).", "r²SCAN+rVV10 potentials and edges of a bulk crystal in our DFT code, 2 runs (5 to 8 atoms): 3 to 4 s each on 16 vCPUs (AMD EPYC).", "HSE06 band edges of a bulk crystal in our DFT code, 2 runs (5 to 8 atoms): 5 to 8 s each on 16 vCPUs (AMD EPYC, Intel Xeon).", "r²SCAN+rVV10 relaxation of a slab in our DFT code, 3 runs (105 to 233 atoms): 139 to 1,717 s each on 16 vCPUs (AMD EPYC).", "r²SCAN+rVV10 single point of a slab in our DFT code, 3 runs (105 to 233 atoms): 58 to 658 s each on 16 vCPUs (AMD EPYC, Intel Xeon)."]}